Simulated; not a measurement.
{"material": "I-4 BAsO₄(100) on P4₂/mnm NiF₂(110)", "family": "junctions of semiconductors and insulators", "design": {"substrate": "NiF2", "film": "BAsO4", "fit": 1}, "method": "One abrupt interface between two stoichiometric slabs in vacuum, at 0 K, with the film strained to the substrate. Indices are on the axes of each space group's standard setting. Each crystal was relaxed beforehand in r²SCAN+rVV10 in VASP. The learned potential PET-MAD ranked its faces and endings, and with D3 chose the arrangement, and but for magnetic metals and some other magnets set the film's thinning and inner displacements and each slab's far face, which DFT holds as they are. r²SCAN+rVV10 in our DFT code (PAW, 480 eV, dipole correction) relaxed up to 6 Å on each side of the interface, and the same atoms of each slab alone, for up to three pairs of endings. The values are those of the pair with the highest work of separation less the cost of its two cuts, which is the potential's less what the bare slabs gain in DFT. Band edges are those of the unstrained bulk crystals in HSE06, plus any spin–orbit shift from r²SCAN in VASP, lined up by the atoms' potentials in each slab's middle, and followed to the interface along any field there.", "check_against_measurements": {"summary": "The valence offsets were compared with published measurements on 103 pairs, whatever face was measured, and the conduction offsets on 40, many of them derived from measured gaps. They were 0.91 and 0.93 eV off (root mean square). Half of the valence offsets were within 0.38 eV, but 19 missed by over 1 eV, and the worst by 3.9 eV. Sorted afterwards, those with a face that is said to be made neutral by a partly filled plane, or with a warning of a field, did no better than predicting no change, and those with a gap of over 6 eV were about 1.2 eV off. The work and the dipole are unchecked. About a fifth of the library was added after this comparison: most of its magnets, ordered alloys and semimetals, every crystal of over 24 atoms, and those with Pr, Nd or a noble gas.", "properties": {"valence offset": {"bar": "missed, with a mean error in a change of 0.92 eV, against a bar of 0.35 and 1.76 for predicting no change", "least_change_taken_as_resolved": "0.95 eV"}, "conduction offset": {"bar": "missed, with a mean error in a change of 0.70 eV, against a bar of 0.35 and 1.42 for predicting no change", "least_change_taken_as_resolved": "0.95 eV"}}}, "known_limit": "Our DFT code often warns that a k-mesh, which is shifted off Γ, lacks the crystal's symmetry. For 107 bulk crystals with that warning, the HSE06 gaps were within 0.1 eV of VASP's. Its effect on the slabs is untested.", "warnings": ["HSE06 can miss a magnet's gap by over 1 eV. It makes those of iron(III)'s and chromium(III)'s oxides too wide, and those of manganese(II)'s compounds too narrow.", "Nothing tests how far the two crystals would react in time, or whether this interface could be grown. Other faces, endings or oxygen contents can give very different values."], "caution": "Some of these results are doubtful; see the notes after them.", "substrate": {"formula": "NiF2", "space_group": "P4_2/mnm", "lattice_lengths_A": [4.618, 4.618, 3.058], "face": "(110)", "cells_in_the_ending": 1, "outer_planes_before_relaxing": "F, Ni₂F₂ at 1.3 Å, F at 2.6 Å", "on_the_relaxed_bare_face": "each element's outermost atom lies at a depth of 0.0 Å for F and 1.2 Å for Ni", "space_group_note": "The group is that without the spins. The cell was relaxed in a magnetic order of lower symmetry.", "hse06_gap_eV": 5.99, "r2scan_rvv10_gap_without_spin_orbit_coupling_eV": 3.04, "spin_orbit_coupling_included": false, "bare_ionisation_energy_eV": 9.37, "bare_electron_affinity_eV": 3.38}, "film": {"formula": "BAsO4", "space_group": "I-4", "lattice_lengths_A": [4.447, 4.447, 6.805], "face": "(100)", "cells_in_the_ending": 1, "outer_planes_before_relaxing": "O, O at 0.5 Å, BAs at 1.2 Å, O₂ at 2.1 Å (the cut goes through a plane of O₃, and leaves it partly filled, with O)", "on_the_relaxed_bare_face": "each element's outermost atom lies at a depth of 0.0 Å for O, 1.1 Å for As and 1.6 Å for B", "note": "The lattice lengths are the unstrained crystal's, and the bare levels the strained film's.", "hse06_gap_eV": 6.74, "r2scan_rvv10_gap_without_spin_orbit_coupling_eV": 5.36, "spin_orbit_coupling_included": true, "bare_ionisation_energy_eV": 11.16, "bare_electron_affinity_eV": 4.41}, "fit": "2 cells of BAsO₄(100) on 3 of NiF₂(110), with [001] along [1-10], in 59.9 Å² and 216 atoms; the film is strained by +3.1% and −4.0% in the plane and +1.4% along its normal", "values": {"valence_offset_eV": -1.37, "conduction_offset_eV": -0.62, "work_of_separation_J_per_m2": 0.9, "shortest_distance_across_A": 1.45, "interface_dipole_eV": 0.41, "alignment": "staggered (type II), with the lower conduction edge in BAsO₄ and the higher valence edge in NiF₂"}, "standard_errors": {}, "definitions": {"valence_offset_eV": "The film's valence edge less the substrate's.", "conduction_offset_eV": "The film's conduction edge less the substrate's.", "work_of_separation_J_per_m2": "The energy to part the interface into two relaxed slabs, with the film still strained.", "shortest_distance_across_A": "The shortest distance between an atom of the substrate and one of the film.", "interface_dipole_eV": "How far joining raises the film's levels against the substrate's, from where a common vacuum level puts them."}, "search": ["the learned potential PET-MAD, with D3's dispersion, relaxed 32 placings, and has a work of separation of 0.78 J/m² for this one", "NiF₂ ends, before relaxing and in one cell of its face, in F, Ni₂F₂ at 1.3 Å, F at 2.6 Å", "BAsO₄ ends, before relaxing and in one cell of its face, in O, O at 0.5 Å, BAs at 1.2 Å, O₂ at 2.1 Å (the cut goes through a plane of O₃, and leaves it partly filled, with O)", "the potential has no spin, and was given Mg in place of Ni"], "other_endings": [], "bonding": "shortest distance across 1.45 Å (B–F, the film's atom first); contacts within 1.17 times their covalent radii and 0.7 Å of both atoms' shortest: B–F 1.7 per nm² at 1.45 Å, O–Ni 3.3 per nm² at 1.99–2.00 Å", "magnetism": ["bulk NiF₂ is antiferromagnetic, with 1.7 µB on Ni, which came lowest from 7 collinear starts in VASP's r²SCAN before it was relaxed, by 14 meV for each magnetic atom; longer and non-collinear orders weren't tried, and the real crystal's may differ", "in our DFT code's spheres, which differ from VASP's, its magnetic atoms nearest the interface have 1.7 µB on Ni, against 1.7 µB on Ni at the bare face; inside the slab they have 1.7 µB on Ni", "NiF₂'s cells are counted as magnetic ones, and its slab's moments needn't cancel", "with spins started as in the bulk, the joined cell has 0.0 µB, and its parts 0.0"], "moments_of_the_structures_atoms_bohr_magnetons": [-0.09, 1.66, -1.68, 0.04, 0.04, -0.02, -0.02, 1.7, -1.69, 0.03, 0.03, -0.04, -0.04, 1.7, -1.7, 0.04, 0.04, -0.03, -0.04, 1.7, -1.7, 0.04, 0.04, -0.03, -0.04, 1.7, -1.7, 0.03, 0.04, -0.01, -0.03, 1.67, -1.67, 0.03, 0.03, -0.03, -0.09, 1.66, -1.68, 0.04, 0.04, -0.02, -0.02, 1.7, -1.69, 0.03, 0.03, -0.04, -0.04, 1.7, -1.7, 0.04, 0.04, -0.03, -0.04, 1.7, -1.7, 0.04, 0.04, -0.04, -0.04, 1.7, -1.7, 0.04, 0.04, -0.04, -0.05, 1.7, -1.69, 0.04, 0.04, -0.08, -0.09, 1.66, -1.68, 0.04, 0.04, -0.02, -0.02, 1.7, -1.69, 0.03, 0.03, -0.04, -0.04, 1.7, -1.7, 0.04, 0.04, -0.03, -0.04, 1.7, -1.7, 0.04, 0.04, -0.04, -0.04, 1.69, -1.7, 0.03, 0.04, -0.04, -0.04, 1.7, -1.68, 0.04, 0.04, -0.1, 0.0, 0.0, 0.0, -0.0, -0.0, 0.0, -0.0, -0.0, 0.0, -0.0, -0.0, 0.0, 0.0, 0.0, 0.0, -0.0, 0.0, 0.0, -0.0, -0.0, 0.0, -0.0, 0.0, 0.0, -0.0, 0.0, -0.0, 0.0, -0.0, -0.0, 0.0, 0.0, 0.0, 0.0, -0.0, -0.0, 0.0, -0.0, 0.0, -0.0, 0.0, -0.0, 0.0, 0.0, -0.0, -0.0, 0.0, 0.0, -0.0, 0.0, -0.0, 0.0, -0.0, 0.03, 0.0, -0.0, -0.0, -0.0, -0.0, 0.0, 0.0, -0.0, -0.0, 0.0, 0.0, -0.0, 0.0, 0.0, -0.0, -0.0, 0.0, -0.0, 0.0, -0.0, -0.0, -0.0, -0.0, 0.0, 0.0, -0.0, -0.0, 0.0, 0.0, -0.0, -0.0, 0.0, -0.0, 0.0, -0.0, -0.0, 0.0, 0.0, 0.0, -0.0, 0.0, 0.0, 0.0, 0.0, -0.0, -0.0, 0.0, 0.01, -0.0, 0.0, -0.0, 0.0, 0.0, 0.03], "structure": {"cell_A": [[0.0, 6.531, 0.0], [-9.173, 0.0, 0.0], [0.0, 0.0, 53.76]], "symbols": "F Ni Ni F F F F Ni Ni F F F F Ni Ni F F F F Ni Ni F F F F Ni Ni F F F F Ni Ni F F F F Ni Ni F F F F Ni Ni F F F F Ni Ni F F F F Ni Ni F F F F Ni Ni F F F F Ni Ni F F F F Ni Ni F F F F Ni Ni F F F F Ni Ni F F F F Ni Ni F F F F Ni Ni F F F F Ni Ni F F F O O B As O O O O B As O O O O B As O O O O B As O O O O B As O O O O B As O O O O B As O O O O B As O O O O B As O O O O B As O O O O B As O O O O B As O O O O B As O O O O B As O O O O B As O O O O B As O O O O B As O O O O B As O O", "substrate_atoms": 108, "positions_from_the_learned_potential_A": [[-6.12, 0.0, 6.76], [-6.12, 3.27, 8.16], [-4.59, 6.53, 7.9], [-4.59, 2.04, 7.95], [-4.59, 4.5, 7.95], [-6.11, 6.53, 9.31], [-6.12, 3.27, 10.06], [-6.12, 6.53, 11.28], [-4.59, 3.26, 11.35], [-4.59, 5.24, 11.31], [-4.59, 1.29, 11.31], [-6.12, 3.27, 12.6], [-6.12, 0.0, 13.29], [-6.12, 3.27, 14.57], [-4.59, 0.0, 14.57], [-4.59, 1.98, 14.57], [-4.59, 4.55, 14.57], [-6.12, 0.0, 15.86], [-6.12, 3.27, 16.55], [-6.12, 0.0, 17.84], [-4.59, 3.27, 17.84], [-4.59, 5.24, 17.84], [-4.59, 1.29, 17.84], [-6.12, 3.27, 19.13], [-6.12, 0.0, 19.82], [-6.12, 3.26, 21.14], [-4.57, 0.0, 21.09], [-4.58, 1.98, 21.11], [-4.59, 4.55, 21.11], [-6.11, 0.01, 22.31], [-6.11, 3.26, 23.18], [-6.13, 0.04, 24.23], [-4.5, 3.27, 24.32], [-4.69, 5.23, 24.39], [-4.62, 1.29, 24.27], [-6.55, 3.39, 26.13], [-3.06, 0.0, 6.76], [-3.06, 3.27, 8.16], [-1.53, 6.53, 7.9], [-1.53, 2.04, 7.95], [-1.53, 4.5, 7.95], [-3.06, 6.53, 9.31], [-3.06, 3.27, 10.06], [-3.06, 6.53, 11.28], [-1.53, 3.26, 11.35], [-1.53, 5.24, 11.31], [-1.53, 1.29, 11.31], [-3.06, 3.27, 12.6], [-3.06, 0.0, 13.29], [-3.06, 3.27, 14.57], [-1.53, 0.0, 14.57], [-1.53, 1.98, 14.57], [-1.53, 4.55, 14.57], [-3.06, 0.0, 15.86], [-3.06, 3.27, 16.55], [-3.06, 0.0, 17.84], [-1.53, 3.27, 17.84], [-1.53, 5.24, 17.84], [-1.53, 1.29, 17.84], [-3.06, 3.27, 19.13], [-3.06, 0.0, 19.82], [-3.05, 3.27, 21.1], [-1.54, 6.53, 21.13], [-1.54, 1.97, 21.07], [-1.53, 4.56, 21.05], [-3.07, 6.5, 22.41], [-3.02, 3.29, 23.05], [-3.07, 6.51, 24.45], [-1.54, 3.24, 24.45], [-1.55, 5.24, 24.4], [-1.52, 1.24, 24.33], [-3.11, 3.19, 25.61], [-0.0, 0.0, 6.76], [-0.0, 3.27, 8.16], [-7.64, 6.53, 7.9], [-7.65, 2.04, 7.95], [-7.64, 4.5, 7.95], [-9.17, 6.53, 9.31], [-0.0, 3.27, 10.06], [-9.17, 6.53, 11.28], [-7.64, 3.26, 11.35], [-7.64, 5.24, 11.31], [-7.64, 1.29, 11.31], [0.0, 3.27, 12.6], [0.0, 0.0, 13.29], [0.0, 3.27, 14.57], [-7.64, 0.0, 14.57], [-7.64, 1.98, 14.57], [-7.64, 4.55, 14.57], [0.0, 0.0, 15.86], [0.0, 3.27, 16.55], [0.0, 0.0, 17.84], [-7.64, 3.27, 17.84], [-7.64, 5.24, 17.84], [-7.64, 1.29, 17.84], [0.0, 3.27, 19.13], [0.0, 0.0, 19.82], [-0.01, 3.26, 21.1], [-7.65, 6.53, 21.09], [-7.64, 1.98, 21.1], [-7.64, 4.55, 21.1], [-9.17, 6.53, 22.38], [-0.05, 3.27, 23.04], [-9.15, 6.49, 24.36], [-7.74, 3.3, 24.36], [-7.57, 5.25, 24.18], [-7.58, 1.33, 24.28], [-0.01, 3.3, 25.57], [-0.18, 6.3, 47.0], [-7.3, 1.64, 46.35], [-6.5, 2.27, 45.43], [-8.72, 0.73, 45.89], [-0.59, 2.01, 45.27], [-7.1, 3.24, 44.64], [-8.04, 0.13, 44.43], [-0.56, 5.04, 44.14], [-8.71, 5.84, 43.44], [-6.39, 4.19, 43.4], [-7.68, 5.04, 42.74], [-0.26, 0.05, 42.39], [-1.1, 3.31, 42.15], [-7.43, 1.75, 41.86], [-6.41, 2.53, 41.14], [-8.71, 0.92, 41.14], [-0.8, 1.76, 40.41], [-7.13, 3.31, 40.13], [-7.99, 0.04, 39.89], [-0.56, 5.04, 39.61], [-8.71, 5.8, 38.88], [-6.41, 4.18, 38.88], [-7.68, 5.03, 38.15], [-0.25, 0.04, 37.88], [-1.11, 3.3, 37.63], [-7.44, 1.77, 37.36], [-6.41, 2.53, 36.63], [-8.71, 0.92, 36.63], [-0.8, 1.76, 35.9], [-7.13, 3.31, 35.62], [-7.99, 0.04, 35.38], [-0.56, 5.04, 35.1], [-8.71, 5.8, 34.37], [-6.41, 4.18, 34.37], [-7.68, 5.03, 33.65], [-0.25, 0.04, 33.37], [-1.11, 3.3, 33.12], [-7.44, 1.77, 32.85], [-6.41, 2.53, 32.11], [-8.7, 0.91, 32.12], [-0.82, 1.74, 31.4], [-7.13, 3.25, 31.03], [-7.93, 0.03, 30.91], [-0.51, 5.04, 30.56], [-8.64, 5.84, 29.85], [-6.42, 4.1, 29.75], [-7.66, 5.05, 29.11], [-0.16, 0.18, 28.93], [-1.2, 3.25, 28.67], [-7.74, 2.11, 27.82], [-6.45, 2.54, 27.33], [-8.85, 0.88, 27.46], [-1.22, 1.55, 27.09], [-8.49, 6.38, 26.26], [-4.77, 6.3, 47.0], [-2.72, 1.64, 46.35], [-1.92, 2.27, 45.43], [-4.13, 0.73, 45.89], [-5.18, 2.01, 45.27], [-2.51, 3.24, 44.64], [-3.46, 0.13, 44.43], [-5.15, 5.04, 44.14], [-4.12, 5.84, 43.44], [-1.81, 4.19, 43.4], [-3.1, 5.04, 42.74], [-4.84, 0.05, 42.39], [-5.69, 3.31, 42.15], [-2.84, 1.75, 41.86], [-1.83, 2.53, 41.14], [-4.12, 0.92, 41.14], [-5.39, 1.76, 40.41], [-2.55, 3.31, 40.13], [-3.4, 0.04, 39.89], [-5.15, 5.04, 39.61], [-4.12, 5.8, 38.88], [-1.83, 4.18, 38.88], [-3.09, 5.03, 38.15], [-4.84, 0.04, 37.88], [-5.69, 3.3, 37.63], [-2.86, 1.77, 37.36], [-1.83, 2.53, 36.63], [-4.12, 0.92, 36.63], [-5.39, 1.76, 35.9], [-2.55, 3.31, 35.62], [-3.4, 0.04, 35.38], [-5.15, 5.04, 35.1], [-4.12, 5.8, 34.37], [-1.83, 4.18, 34.37], [-3.09, 5.03, 33.65], [-4.84, 0.04, 33.37], [-5.69, 3.3, 33.12], [-2.86, 1.77, 32.85], [-1.83, 2.53, 32.13], [-4.12, 0.91, 32.13], [-5.39, 1.75, 31.4], [-2.56, 3.33, 31.13], [-3.43, 0.0, 30.88], [-5.11, 4.89, 30.49], [-4.14, 5.77, 29.84], [-1.84, 4.23, 29.92], [-3.06, 5.07, 29.12], [-4.86, 0.03, 28.88], [-5.79, 3.28, 28.4], [-3.23, 2.08, 28.26], [-1.91, 2.3, 27.98], [-4.19, 0.81, 27.53], [-5.59, 1.47, 26.84], [-3.39, 6.44, 26.44]], "relaxed_positions_A": [[-6.12, 0.0, 6.76], [-6.12, 3.27, 8.16], [-4.59, 6.53, 7.9], [-4.59, 2.04, 7.95], [-4.59, 4.5, 7.95], [-6.11, 6.53, 9.31], [-6.12, 3.27, 10.06], [-6.12, 6.53, 11.28], [-4.59, 3.26, 11.35], [-4.59, 5.24, 11.31], [-4.59, 1.29, 11.31], [-6.12, 3.27, 12.6], [-6.12, 0.0, 13.29], [-6.12, 3.27, 14.57], [-4.59, 0.0, 14.57], [-4.59, 1.98, 14.57], [-4.59, 4.55, 14.57], [-6.12, 0.0, 15.86], [-6.12, 3.27, 16.55], [-6.12, 0.0, 17.84], [-4.59, 3.27, 17.84], [-4.59, 5.24, 17.84], [-4.59, 1.29, 17.84], [-6.12, 3.27, 19.13], [-6.12, 0.0, 19.82], [-6.11, 3.26, 21.13], [-4.57, -0.0, 21.1], [-4.59, 1.98, 21.12], [-4.59, 4.55, 21.11], [-6.11, 0.01, 22.36], [-6.1, 3.27, 23.17], [-6.12, 0.04, 24.29], [-4.54, 3.27, 24.38], [-4.67, 5.24, 24.41], [-4.61, 1.3, 24.3], [-6.55, 3.44, 26.19], [-3.06, 0.0, 6.76], [-3.06, 3.27, 8.16], [-1.53, 6.53, 7.9], [-1.53, 2.04, 7.95], [-1.53, 4.5, 7.95], [-3.06, 6.53, 9.31], [-3.06, 3.27, 10.06], [-3.06, 6.53, 11.28], [-1.53, 3.26, 11.35], [-1.53, 5.24, 11.31], [-1.53, 1.29, 11.31], [-3.06, 3.27, 12.6], [-3.06, 0.0, 13.29], [-3.06, 3.27, 14.57], [-1.53, 0.0, 14.57], [-1.53, 1.98, 14.57], [-1.53, 4.55, 14.57], [-3.06, 0.0, 15.86], [-3.06, 3.27, 16.55], [-3.06, 0.0, 17.84], [-1.53, 3.27, 17.84], [-1.53, 5.24, 17.84], [-1.53, 1.29, 17.84], [-3.06, 3.27, 19.13], [-3.06, 0.0, 19.82], [-3.06, 3.27, 21.11], [-1.54, 6.53, 21.12], [-1.54, 1.97, 21.11], [-1.53, 4.56, 21.09], [-3.06, 6.5, 22.44], [-3.06, 3.3, 23.08], [-3.07, 6.52, 24.46], [-1.54, 3.26, 24.42], [-1.53, 5.26, 24.46], [-1.51, 1.25, 24.36], [-3.1, 3.19, 25.66], [-0.0, 0.0, 6.76], [-0.0, 3.27, 8.16], [-7.64, 6.53, 7.9], [-7.65, 2.04, 7.95], [-7.64, 4.5, 7.95], [-9.17, 6.53, 9.31], [-0.0, 3.27, 10.06], [-9.17, 6.53, 11.28], [-7.64, 3.26, 11.35], [-7.64, 5.24, 11.31], [-7.64, 1.29, 11.31], [0.0, 3.27, 12.6], [0.0, 0.0, 13.29], [0.0, 3.27, 14.57], [-7.64, 0.0, 14.57], [-7.64, 1.98, 14.57], [-7.64, 4.55, 14.57], [0.0, 0.0, 15.86], [0.0, 3.27, 16.55], [0.0, 0.0, 17.84], [-7.64, 3.27, 17.84], [-7.64, 5.24, 17.84], [-7.64, 1.29, 17.84], [0.0, 3.27, 19.13], [0.0, 0.0, 19.82], [-0.0, 3.26, 21.1], [-7.66, 6.53, 21.1], [-7.63, 1.98, 21.12], [-7.63, 4.55, 21.11], [-9.19, 6.53, 22.4], [-0.02, 3.28, 23.06], [-9.13, 6.51, 24.39], [-7.7, 3.31, 24.38], [-7.57, 5.26, 24.2], [-7.59, 1.33, 24.31], [0.0, 3.29, 25.6], [-0.18, 6.31, 46.96], [-7.3, 1.65, 46.31], [-6.5, 2.27, 45.39], [-8.71, 0.74, 45.86], [-0.59, 2.02, 45.23], [-7.09, 3.24, 44.6], [-8.04, 0.13, 44.39], [-0.56, 5.04, 44.11], [-8.71, 5.85, 43.41], [-6.39, 4.19, 43.36], [-7.68, 5.04, 42.7], [-0.25, 0.05, 42.36], [-1.1, 3.31, 42.11], [-7.42, 1.76, 41.82], [-6.41, 2.53, 41.1], [-8.71, 0.92, 41.1], [-0.8, 1.77, 40.37], [-7.13, 3.31, 40.1], [-7.98, 0.04, 39.85], [-0.56, 5.04, 39.58], [-8.7, 5.8, 38.85], [-6.41, 4.18, 38.85], [-7.68, 5.03, 38.12], [-0.25, 0.04, 37.84], [-1.1, 3.31, 37.6], [-7.44, 1.77, 37.32], [-6.41, 2.53, 36.59], [-8.71, 0.92, 36.59], [-0.8, 1.77, 35.86], [-7.13, 3.31, 35.59], [-7.98, 0.04, 35.34], [-0.56, 5.04, 35.07], [-8.7, 5.8, 34.34], [-6.41, 4.18, 34.34], [-7.68, 5.03, 33.61], [-0.25, 0.04, 33.33], [-1.1, 3.31, 33.09], [-7.44, 1.77, 32.81], [-6.41, 2.53, 32.07], [-8.7, 0.91, 32.08], [-0.81, 1.74, 31.37], [-7.13, 3.27, 31.01], [-7.93, 0.02, 30.88], [-0.51, 5.02, 30.52], [-8.64, 5.84, 29.82], [-6.42, 4.12, 29.73], [-7.66, 5.05, 29.07], [-0.16, 0.18, 28.91], [-1.2, 3.25, 28.62], [-7.74, 2.1, 27.82], [-6.45, 2.54, 27.33], [-8.85, 0.87, 27.43], [-1.23, 1.52, 27.05], [-8.48, 6.33, 26.27], [-4.77, 6.31, 46.96], [-2.71, 1.65, 46.31], [-1.91, 2.27, 45.39], [-4.13, 0.74, 45.86], [-5.18, 2.02, 45.23], [-2.51, 3.24, 44.6], [-3.45, 0.13, 44.39], [-5.14, 5.04, 44.11], [-4.12, 5.85, 43.41], [-1.8, 4.19, 43.36], [-3.09, 5.04, 42.7], [-4.84, 0.05, 42.36], [-5.68, 3.31, 42.11], [-2.84, 1.76, 41.82], [-1.82, 2.53, 41.1], [-4.12, 0.92, 41.1], [-5.39, 1.77, 40.37], [-2.54, 3.31, 40.1], [-3.4, 0.04, 39.85], [-5.15, 5.04, 39.58], [-4.12, 5.8, 38.85], [-1.83, 4.18, 38.85], [-3.09, 5.03, 38.12], [-4.84, 0.04, 37.84], [-5.69, 3.31, 37.6], [-2.86, 1.77, 37.32], [-1.82, 2.53, 36.59], [-4.12, 0.92, 36.59], [-5.39, 1.77, 35.86], [-2.54, 3.31, 35.59], [-3.4, 0.04, 35.34], [-5.15, 5.04, 35.07], [-4.12, 5.8, 34.34], [-1.83, 4.18, 34.34], [-3.09, 5.03, 33.61], [-4.84, 0.04, 33.33], [-5.69, 3.31, 33.09], [-2.86, 1.77, 32.81], [-1.83, 2.53, 32.09], [-4.12, 0.91, 32.09], [-5.39, 1.75, 31.36], [-2.55, 3.33, 31.09], [-3.42, 0.01, 30.85], [-5.11, 4.91, 30.46], [-4.13, 5.78, 29.8], [-1.83, 4.23, 29.87], [-3.06, 5.07, 29.09], [-4.85, 0.04, 28.84], [-5.77, 3.25, 28.43], [-3.23, 2.09, 28.22], [-1.91, 2.3, 27.92], [-4.19, 0.82, 27.48], [-5.6, 1.48, 26.81], [-3.38, 6.41, 26.43]], "largest_force_eV_per_A": 0.108}, "notes_on_the_results": {"warnings": ["BAsO₄'s bare levels, and so the dipole, are those of its partly filled plane, and may be far from a real surface's. So may the line-up, where the crystals hardly bond.", "The crystals have begun to react or mix, and the values include that. These atoms have lost at least half of their shortest bonds to their own crystal, and are bonded to the other: 1 F of NiF₂ (from Ni to B)."]}, "run_times": ["structure search with the learned potential PET-MAD and D3 (216 atoms): 804 s on 16 vCPUs (AMD EPYC).", "r²SCAN+rVV10 potentials and edges of a bulk crystal in our DFT code, 2 runs (6 atoms): 5 to 6 s each on 16 vCPUs (AMD EPYC).", "HSE06 band edges of a bulk crystal in our DFT code, 2 runs (6 atoms): 12 to 16 s each on 16 vCPUs (Intel Xeon).", "r²SCAN+rVV10 relaxation of a slab in our DFT code, 4 runs (108 to 216 atoms): 118 to 4,217 s each on 16 vCPUs (AMD EPYC, Intel Xeon).", "r²SCAN+rVV10 single point of a slab in our DFT code, 3 runs (108 to 216 atoms): 44 to 331 s each on 16 vCPUs (AMD EPYC, Intel Xeon)."]}